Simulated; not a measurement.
{"material": "Pnnm OsSb₂(110) on P6₃/mmc MoTe₂(0001)", "family": "junctions of semiconductors and insulators", "design": {"substrate": "MoTe2", "film": "OsSb2", "fit": 1}, "method": "One abrupt interface between two stoichiometric slabs in vacuum, at 0 K, with the film strained to the substrate. Indices are on the axes of each space group's standard setting. Each crystal was relaxed beforehand in r²SCAN+rVV10 in VASP. The learned potential PET-MAD ranked its faces and endings, and with D3 chose the arrangement, and but for magnetic metals and some other magnets set the film's thinning and inner displacements and each slab's far face, which DFT holds as they are. r²SCAN+rVV10 in our DFT code (PAW, 480 eV, dipole correction) relaxed up to 6 Å on each side of the interface, and the same atoms of each slab alone, for up to three pairs of endings. The values are those of the pair with the highest work of separation less the cost of its two cuts, which is the potential's less what the bare slabs gain in DFT. Band edges are those of the unstrained bulk crystals in HSE06, plus any spin–orbit shift from r²SCAN in VASP, lined up by the atoms' potentials in each slab's middle, and followed to the interface along any field there.", "check_against_measurements": {"summary": "The valence offsets were compared with published measurements on 103 pairs, whatever face was measured, and the conduction offsets on 40, many of them derived from measured gaps. They were 0.91 and 0.93 eV off (root mean square). Half of the valence offsets were within 0.38 eV, but 19 missed by over 1 eV, and the worst by 3.9 eV. Sorted afterwards, those with a face that is said to be made neutral by a partly filled plane, or with a warning of a field, did no better than predicting no change, and those with a gap of over 6 eV were about 1.2 eV off. The work and the dipole are unchecked. About a fifth of the library was added after this comparison: most of its magnets, ordered alloys and semimetals, every crystal of over 24 atoms, and those with Pr, Nd or a noble gas.", "properties": {"valence offset": {"bar": "missed, with a mean error in a change of 0.92 eV, against a bar of 0.35 and 1.76 for predicting no change", "least_change_taken_as_resolved": "0.95 eV"}, "conduction offset": {"bar": "missed, with a mean error in a change of 0.70 eV, against a bar of 0.35 and 1.42 for predicting no change", "least_change_taken_as_resolved": "0.95 eV"}}}, "warnings": ["Nothing tests how far the two crystals would react in time, or whether this interface could be grown. Other faces, endings or oxygen contents can give very different values."], "caution": "Some of these results are doubtful; see the notes after them.", "substrate": {"formula": "MoTe2", "space_group": "P6_3/mmc", "lattice_lengths_A": [3.546, 3.546, 14.239], "face": "(0001)", "cells_in_the_ending": 1, "outer_planes_before_relaxing": "Te, Mo at 1.8 Å", "on_the_relaxed_bare_face": "each element's outermost atom lies at a depth of 0.0 Å for Te and 1.8 Å for Mo", "hse06_gap_eV": 1.21, "r2scan_rvv10_gap_without_spin_orbit_coupling_eV": 0.9, "spin_orbit_coupling_included": true, "bare_ionisation_energy_eV": 5.14, "bare_electron_affinity_eV": 3.93}, "film": {"formula": "OsSb2", "space_group": "Pnnm", "lattice_lengths_A": [5.95, 6.703, 3.226], "face": "(110)", "cells_in_the_ending": 1, "outer_planes_before_relaxing": "Sb, Sb at 1.3 Å, Os₂ at 2.0 Å, Sb at 2.8 Å", "on_the_relaxed_bare_face": "each element's outermost atom lies at a depth of 0.0 Å for Sb and 1.7 Å for Os", "note": "The lattice lengths are the unstrained crystal's, and the bare levels the strained film's.", "hse06_gap_eV": 0.88, "r2scan_rvv10_gap_without_spin_orbit_coupling_eV": 0.51, "spin_orbit_coupling_included": true, "bare_ionisation_energy_eV": 5.21, "bare_electron_affinity_eV": 4.32}, "fit": "2 cells of OsSb₂(110) on 5 of MoTe₂(0001), with [001] along [1-100], in 54.4 Å² and 120 atoms; the film is strained by −1.1% and −4.8% in the plane and +1.4% along its normal", "values": {"valence_offset_eV": -0.16, "conduction_offset_eV": -0.48, "work_of_separation_J_per_m2": 0.41, "shortest_distance_across_A": 3.5, "interface_dipole_eV": -0.09, "alignment": "staggered (type II), with the lower conduction edge in OsSb₂ and the higher valence edge in MoTe₂"}, "standard_errors": {}, "definitions": {"valence_offset_eV": "The film's valence edge less the substrate's.", "conduction_offset_eV": "The film's conduction edge less the substrate's.", "work_of_separation_J_per_m2": "The energy to part the interface into two relaxed slabs, with the film still strained.", "shortest_distance_across_A": "The shortest distance between an atom of the substrate and one of the film.", "interface_dipole_eV": "How far joining raises the film's levels against the substrate's, from where a common vacuum level puts them."}, "search": ["the learned potential PET-MAD, with D3's dispersion, relaxed 32 placings, and has a work of separation of 0.40 J/m² for this one", "MoTe₂ ends, before relaxing and in one cell of its face, in Te, Mo at 1.8 Å", "OsSb₂ ends, before relaxing and in one cell of its face, in Sb, Sb at 1.3 Å, Os₂ at 2.0 Å, Sb at 2.8 Å"], "other_endings": [], "bonding": "shortest distance across 3.50 Å (Sb–Te, the film's atom first); contacts within 1.17 times their covalent radii and 0.7 Å of both atoms' shortest: none", "structure": {"cell_A": [[0.0, 6.142, 0.0], [-8.865, -3.071, 0.0], [0.0, 0.0, 64.0]], "symbols": "Te Mo Te Te Mo Te Te Mo Te Te Mo Te Te Mo Te Te Mo Te Te Mo Te Te Mo Te Te Mo Te Te Mo Te Te Mo Te Te Mo Te Te Mo Te Te Mo Te Te Mo Te Te Mo Te Te Mo Te Te Mo Te Te Mo Te Te Mo Te Sb Sb Os Os Sb Sb Sb Sb Os Os Sb Sb Sb Sb Os Os Sb Sb Sb Sb Os Os Sb Sb Sb Sb Os Os Sb Sb Sb Sb Os Os Sb Sb Sb Sb Os Os Sb Sb Sb Sb Os Os Sb Sb Sb Sb Os Os Sb Sb Sb Sb Os Os Sb Sb", "substrate_atoms": 60, "positions_from_the_learned_potential_A": [[-5.32, 1.02, 7.35], [-7.1, 2.05, 9.14], [-5.32, 1.02, 10.93], [-7.09, 2.05, 14.41], [-5.32, 1.02, 16.21], [-7.09, 2.05, 18.0], [-5.32, 1.02, 21.53], [-7.09, 2.05, 23.33], [-5.32, 1.02, 25.12], [-7.06, 2.03, 28.61], [-5.3, 1.01, 30.42], [-7.08, 2.03, 32.22], [-1.78, 1.02, 7.35], [-3.55, 2.05, 9.14], [-1.78, 1.02, 10.93], [-3.55, 2.05, 14.41], [-1.77, 1.02, 16.21], [-3.55, 2.05, 18.0], [-1.77, 1.02, 21.53], [-3.55, 2.05, 23.33], [-1.77, 1.02, 25.12], [-3.54, 2.02, 28.6], [-1.77, 1.02, 30.38], [-3.53, 2.03, 32.21], [-3.55, 4.09, 7.35], [-5.33, -1.02, 9.14], [-3.55, 4.09, 10.93], [-5.32, -1.02, 14.41], [-3.55, 4.09, 16.21], [-5.32, -1.02, 18.0], [-3.55, 4.09, 21.53], [-5.32, -1.02, 23.33], [-3.55, 4.09, 25.12], [-5.31, -1.04, 28.61], [-3.54, 4.06, 30.39], [-5.3, -1.05, 32.21], [-7.1, -2.05, 7.35], [-0.01, 2.05, 9.14], [-7.1, -2.05, 10.93], [0.0, 2.05, 14.41], [-7.09, -2.05, 16.21], [0.0, 2.05, 18.0], [-7.09, -2.05, 21.53], [0.0, 2.05, 23.33], [-7.09, -2.05, 25.12], [-8.84, -1.04, 28.6], [-7.07, -2.07, 30.4], [-8.84, -1.04, 32.17], [-0.0, 4.09, 7.35], [-1.78, 5.12, 9.14], [-0.01, 4.09, 10.93], [-1.77, 5.12, 14.41], [0.0, 4.09, 16.21], [-1.77, 5.12, 18.0], [0.0, 4.09, 21.53], [-1.77, 5.12, 23.33], [0.0, 4.09, 25.12], [-1.76, 5.1, 28.6], [-8.84, 1.01, 30.38], [-1.77, 5.1, 32.13], [-8.56, 0.45, 56.65], [-3.82, 1.98, 55.77], [-5.8, 0.45, 54.92], [-1.27, 5.05, 55.01], [-7.7, 1.98, 54.02], [-1.89, 3.52, 52.92], [-4.72, 0.45, 52.53], [-7.79, 1.97, 51.24], [-0.88, 3.52, 50.41], [-5.31, 1.99, 50.42], [-2.84, 5.07, 49.59], [-5.86, 0.44, 48.32], [-8.67, 0.45, 48.0], [-2.83, 5.04, 46.73], [-4.79, 0.45, 45.9], [-0.35, 5.06, 45.9], [-6.75, 2.0, 45.08], [-0.9, 3.51, 43.81], [-3.72, 3.52, 43.48], [-6.73, 1.97, 42.21], [-8.69, 0.45, 41.39], [-4.26, 1.99, 41.39], [-1.79, 5.07, 40.56], [-4.86, 0.46, 39.27], [-7.68, 0.45, 38.89], [-1.89, 5.06, 37.8], [-3.77, 3.52, 36.87], [-8.31, 1.99, 36.81], [-5.76, 1.99, 35.97], [-1.03, 3.52, 35.21], [-8.56, -2.62, 56.65], [-3.82, -1.1, 55.77], [-5.8, 3.52, 54.92], [-1.27, 1.98, 55.01], [-7.7, -1.09, 54.02], [-1.89, 0.45, 52.92], [-4.72, 3.52, 52.53], [-7.79, -1.1, 51.24], [-0.88, 0.45, 50.41], [-5.31, -1.09, 50.42], [-2.84, 2.0, 49.59], [-5.86, 3.51, 48.32], [-8.67, -2.62, 48.0], [-2.83, 1.97, 46.73], [-4.79, 3.52, 45.9], [-0.35, 1.99, 45.9], [-6.75, -1.07, 45.08], [-0.9, 0.44, 43.81], [-3.72, 0.45, 43.48], [-6.73, -1.1, 42.21], [-8.69, -2.62, 41.39], [-4.26, -1.09, 41.39], [-1.79, 2.0, 40.56], [-4.86, 3.52, 39.26], [-7.68, -2.62, 38.88], [-1.89, 1.99, 37.8], [-3.77, 0.46, 36.87], [-8.3, -1.08, 36.82], [-5.77, -1.08, 35.99], [-1.01, 0.46, 35.2]], "relaxed_positions_A": [[-5.32, 1.02, 7.35], [-7.1, 2.05, 9.14], [-5.32, 1.02, 10.93], [-7.09, 2.05, 14.41], [-5.32, 1.02, 16.21], [-7.09, 2.05, 18.0], [-5.32, 1.02, 21.53], [-7.09, 2.05, 23.33], [-5.32, 1.02, 25.12], [-7.07, 2.04, 28.59], [-5.31, 1.01, 30.4], [-7.09, 2.03, 32.2], [-1.78, 1.02, 7.35], [-3.55, 2.05, 9.14], [-1.78, 1.02, 10.93], [-3.55, 2.05, 14.41], [-1.77, 1.02, 16.21], [-3.55, 2.05, 18.0], [-1.77, 1.02, 21.53], [-3.55, 2.05, 23.33], [-1.77, 1.02, 25.12], [-3.55, 2.03, 28.59], [-1.77, 1.03, 30.38], [-3.54, 2.03, 32.2], [-3.55, 4.09, 7.35], [-5.33, -1.02, 9.14], [-3.55, 4.09, 10.93], [-5.32, -1.02, 14.41], [-3.55, 4.09, 16.21], [-5.32, -1.02, 18.0], [-3.55, 4.09, 21.53], [-5.32, -1.02, 23.33], [-3.55, 4.09, 25.12], [-5.31, -1.03, 28.6], [-3.56, 4.07, 30.39], [-5.31, -1.04, 32.19], [-7.1, -2.05, 7.35], [-0.01, 2.05, 9.14], [-7.1, -2.05, 10.93], [0.0, 2.05, 14.41], [-7.09, -2.05, 16.21], [0.0, 2.05, 18.0], [-7.09, -2.05, 21.53], [0.0, 2.05, 23.33], [-7.09, -2.05, 25.12], [-8.85, -1.04, 28.59], [-7.08, -2.07, 30.39], [-8.85, -1.03, 32.17], [-0.0, 4.09, 7.35], [-1.78, 5.12, 9.14], [-0.01, 4.09, 10.93], [-1.77, 5.12, 14.41], [0.0, 4.09, 16.21], [-1.77, 5.12, 18.0], [0.0, 4.09, 21.53], [-1.77, 5.12, 23.33], [0.0, 4.09, 25.12], [-1.77, 5.11, 28.6], [-8.84, 1.01, 30.37], [-1.77, 5.11, 32.12], [-8.57, 0.45, 56.67], [-3.84, 1.98, 55.8], [-5.82, 0.45, 54.94], [-1.29, 5.05, 55.03], [-7.71, 1.98, 54.04], [-1.91, 3.52, 52.95], [-4.73, 0.45, 52.56], [-7.8, 1.97, 51.27], [-0.9, 3.52, 50.44], [-5.33, 1.99, 50.44], [-2.86, 5.07, 49.62], [-5.87, 0.45, 48.35], [-8.69, 0.45, 48.02], [-2.85, 5.04, 46.75], [-4.8, 0.45, 45.93], [-0.37, 5.06, 45.93], [-6.77, 2.0, 45.1], [-0.92, 3.52, 43.83], [-3.73, 3.53, 43.51], [-6.75, 1.97, 42.24], [-8.71, 0.45, 41.41], [-4.28, 1.99, 41.42], [-1.81, 5.07, 40.59], [-4.87, 0.46, 39.31], [-7.7, 0.46, 38.94], [-1.89, 5.07, 37.8], [-3.78, 3.52, 36.92], [-8.3, 1.99, 36.85], [-5.77, 1.98, 36.0], [-1.02, 3.5, 35.23], [-8.57, -2.62, 56.67], [-3.84, -1.09, 55.8], [-5.82, 3.52, 54.94], [-1.29, 1.98, 55.03], [-7.71, -1.09, 54.04], [-1.91, 0.45, 52.95], [-4.73, 3.52, 52.56], [-7.8, -1.1, 51.27], [-0.9, 0.45, 50.44], [-5.33, -1.08, 50.44], [-2.86, 2.0, 49.62], [-5.87, 3.52, 48.35], [-8.69, -2.62, 48.02], [-2.85, 1.97, 46.75], [-4.8, 3.52, 45.93], [-0.37, 1.99, 45.93], [-6.77, -1.07, 45.1], [-0.92, 0.45, 43.83], [-3.73, 0.45, 43.51], [-6.75, -1.1, 42.24], [-8.71, -2.62, 41.41], [-4.28, -1.08, 41.42], [-1.81, 2.0, 40.59], [-4.86, 3.52, 39.3], [-7.69, -2.62, 38.94], [-1.88, 1.98, 37.81], [-3.8, 0.46, 36.93], [-8.28, -1.08, 36.86], [-5.77, -1.09, 36.07], [-0.91, 0.45, 35.17]], "largest_force_eV_per_A": 0.032}, "notes_on_the_results": {"warnings": ["Alone, the slab of OsSb₂ has states deep in its gap, as a face that isn't fully reconstructed does. Its bare levels, the dipole and the work may therefore be far from a real surface's, and so may the line-up where the crystals hardly bond.", "The joined cell has next to no gap in r²SCAN, so the offsets depend on how the states there are filled.", "The joined cell has rearranged, moving an atom of Sb in OsSb₂ by 1.2 Å, and another search could end elsewhere."]}, "run_times": ["structure search with the learned potential PET-MAD and D3 (120 atoms): 176 s on 16 vCPUs (AMD EPYC).", "r²SCAN+rVV10 potentials and edges of a bulk crystal in our DFT code, 2 runs (6 atoms): 4 s each on 16 vCPUs (AMD EPYC).", "HSE06 band edges of a bulk crystal in our DFT code, 2 runs (6 atoms): 11 to 31 s each on 16 vCPUs (AMD EPYC, Intel Xeon).", "r²SCAN+rVV10 relaxation of a slab in our DFT code, 3 runs (60 to 120 atoms): 53 to 727 s each on 16 vCPUs (AMD EPYC).", "r²SCAN+rVV10 single point of a slab in our DFT code, 3 runs (60 to 120 atoms): 70 to 761 s each on 16 vCPUs (AMD EPYC)."]}